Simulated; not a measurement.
{"formula": "HoB6O9(OH)3", "space_group": "R3c", "property": "effective masses", "method": {"name": "r²SCAN without spin–orbit coupling or phonons, as the bare bands' conductivity masses, averaged over each edge's carriers at 300 K", "program": "Our DFT code and BoltzTraP2 26.3.1"}, "notes": ["A carrier's mass is the harmonic mean over directions.", "The distance to the next band is the least at one k-point, among the states within 0.1 eV of the edge.", "Real 4f levels, which are left out, can lie within the gap, and then take the place of a band edge.", "Coordinates of k are in the reciprocal axes of the conventional cell.", "The remaining notes are on the crystal's structure and ground state.", "Ho is calculated as trivalent, with its 4f electrons held in the core, so their moment and levels are left out. Its PAW file is pslibrary's, regenerated with an added f projector that was set by agreement with VASP.", "The gap in r²SCAN is usually too narrow, but the 4f levels that are left out, above all Pr's and Tb's, can really lie inside a wide gap, and make the real one narrower still."], "caution": "Some of these results are doubtful; see the notes after them.", "structure": {"cell": {"a": 8.386, "c": 20.508}, "sites": [["Ho", "6a", 0, 0, 0.0006], ["H", "18b", 0.0941, 0.5392, 0.0532], ["B", "18b", 0.0048, 0.2958, 0.583], ["B", "18b", 0.0996, 0.4216, 0.8006], ["O", "18b", 0.059, 0.2314, 0.926], ["O", "18b", 0.0877, 0.2232, 0.0823], ["O", "18b", 0.0895, 0.3456, 0.1845], ["O", "18b", 0.1348, 0.3341, 0.3006]], "relaxed_in": "r²SCAN", "starting_structure": "a guess, made by putting other elements into another crystal's structure, and relaxing or resizing it with learned potentials"}, "values": {"electron_mass_mₑ": 0.73, "electron_masses_by_direction_mₑ": {"in the ab plane": 0.69, "along c": 0.83}, "electron_density_of_states_mass_mₑ": 0.72, "effective_density_of_conduction_states_at_300_K_per_cm3": 1.5e+19, "conduction_bottom_at": "Γ", "distance_to_the_next_conduction_band_eV": 0.92, "hole_mass_mₑ": 11, "hole_masses_by_direction_mₑ": {"in the ab plane": 13, "along c": 8.8}, "hole_density_of_states_mass_mₑ": 17, "effective_density_of_valence_states_at_300_K_per_cm3": 1.7e+21, "valence_top_at": "near k = (0.15, 0.15, 0)", "distance_to_the_next_valence_band_eV": 0.0}, "ground_state": {"method": "r²SCAN", "program": "our DFT code", "energy_above_hull_meV_per_atom": 0, "magnetic_order_without_4f_moments": "none"}, "notes_on_the_results": {"on_the_method": {"known_error": "We have no test on bands as narrow as its holes', whose masses depend strongly on the functional, and whose real carriers often hop as small polarons."}}, "run_times": {"this_property": ["Our DFT code, r²SCAN single point with band energies, 5 runs (44 atoms, 3×3×3 k-mesh): from 18 s (bands at 19 k-points) to 1.9 min (bands at 320 k-points) on 16 vCPUs (Intel Xeon), summing to 5.2 min.", "Our DFT code, r²SCAN single point with band energies (44 atoms, 3×3×3 k-mesh, bands at 1 k-point): 19 s on 4 vCPUs (Intel Xeon).", "BoltzTraP2, band interpolation and Boltzmann transport (44 atoms, 10 bands, 289 irreducible k-points): 6 s on 4 vCPUs (AMD EPYC).", "Together these used 86 vCPU-minutes."]}}